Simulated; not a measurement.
{"formula": "Cs3Ag2O4", "space_group": "Cmcm", "property": "orbital make-up of the electronic states", "method": {"name": "r²SCAN, with Löwdin's projections of the states", "program": "our DFT code", "known_error": "In our tests on 61 crystals, our DFT code and VASP agreed within 0.05 eV on a centre and 1 point on a share nine times in ten, but another choice of orbitals often changes a share by 10 to 60% of itself, and typically moves a centre by 0.1 eV, or by 0.3 for an early metal's d and 0.7 for a metal's p."}, "notes": ["Our DFT code projects the states on free atoms' orbitals, made orthogonal by Löwdin's method, and our own script averages over energy, so counts and shares are approximate.", "A shell's centre is the mean energy of the middle 80% of its filled states, over all its element's atoms, and its marks are the means around their 10% and 90% points. Its count includes its share of the bonds, so a formally empty shell has one too.", "What a shell has below the lowest energy that is counted, as in the 2s bands of N, O and F, is left out, so its count can be short.", "Energies are from the valence-band top, and states are counted down to −12 eV, or −17 for Cs 5p. A shell may have gaps between its marks, so its centre is a mean and needn't be a level. Weight in a distant band can pull a mark far out, and the centre too.", "The shares of the highest filled and the lowest empty state are means over any states that are degenerate with them. Those within 0.3 eV can differ, since a flatter band nearby can outweigh that state.", "The rest of the states lies in shells that aren't named, such as most elements' outer s, or in no orbital, as between the atoms. Most metals' empty p shells aren't projected on, so their neighbours' counts and shares take in part of that weight.", "The empty d shell of Cs isn't projected on, so the other atoms' shares take in part of that weight.", "These states are calculated without spin–orbit coupling, which would split Cs 5p.", "The remaining notes are on the crystal's structure and ground state.", "r²SCAN can choose the wrong magnetic order, or give one to a crystal that really has none."], "caution": "The crystal's structure or ground state is in some doubt; see the notes after the results.", "values": {"filled_shells": {"Cs 5p": {"electrons_per_atom": 5.9, "centre_eV": -8.66, "lower_mark_eV": -9.2, "upper_mark_eV": -7.8}, "Ag 4d": {"electrons_per_atom": 9.3, "centre_eV": -4.52, "lower_mark_eV": -6.0, "upper_mark_eV": -2.1}, "O 2p": {"electrons_per_atom": 5.1, "centre_eV": -2.55, "lower_mark_eV": -5.7, "upper_mark_eV": -1.1}}, "shares_within_0.3_eV_of_the_valence_band_top_percent": {"O 2p": 63, "Ag 4d": 32, "the rest": 5}, "shares_within_0.3_eV_of_the_conduction_band_bottom_percent": {"O 2p": 58, "Ag 4d": 33, "the rest": 9}, "shares_of_the_highest_filled_state_percent": {"O 2p": 65, "Ag 4d": 31, "the rest": 4}, "shares_of_the_lowest_empty_state_percent": {"O 2p": 56, "Ag 4d": 34, "the rest": 10}}, "structure": {"cell": {"a": 6.588, "b": 10.344, "c": 12.054}, "sites": [["Cs", "4c", 0, 0.3052, 0.25], ["Cs", "8f", 0, 0.3451, 0.5742], ["Ag", "4a", 0, 0, 0], ["Ag", "4c", 0, 0.9397, 0.25], ["O", "16h", 0.2063, 0.0638, 0.6102]], "relaxed_in": "r²SCAN", "starting_structure": "a guess, made by putting other elements into another crystal's structure, and relaxing or resizing it with learned potentials"}, "ground_state": {"method": "r²SCAN", "program": "our DFT code", "energy_above_hull_meV_per_atom": 0, "magnetic_order": "antiferromagnetic"}, "notes_on_the_results": {"notes": ["The highest energy at which Cs 5p holds most of the states is −7.96 eV, and the next band begins 1.50 eV above that.", "The remaining notes are on the crystal's structure and ground state.", "Without a U, the gap in r²SCAN of a compound with moments on an open d shell can be several times too narrow."]}, "run_times": {"this_property": ["Our DFT code, r²SCAN single point with density of states (18 atoms, 108 k-points, 500-point k-mesh for the density of states, spin-polarised): 4.0 min on 16 vCPUs (Intel Xeon)."]}}